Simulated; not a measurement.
{"formula": "RbI3O8", "space_group": "P-4", "property": "orbital make-up of the electronic states", "method": {"name": "r²SCAN+rVV10, with Löwdin's projections of the states", "program": "our DFT code", "known_error": "In our tests on 61 crystals, our DFT code and VASP agreed within 0.05 eV on a centre and 1 point on a share nine times in ten, but another choice of orbitals often changes a share by 10 to 60% of itself, and typically moves a centre by 0.1 eV, or by 0.3 for an early metal's d and 0.7 for a metal's p."}, "notes": ["Our DFT code projects the states on free atoms' orbitals, made orthogonal by Löwdin's method, and our own script averages over energy, so counts and shares are approximate.", "A shell's centre is the mean energy of the middle 80% of its filled states, over all its element's atoms, and its marks are the means around their 10% and 90% points. Its count includes its share of the bonds, so a formally empty shell has one too.", "What a shell has below the lowest energy that is counted, as in the 2s bands of N, O and F, is left out, so its count can be short.", "Energies are from the valence-band top, and states are counted down to −12 eV, or −17 for Rb 4p. A shell may have gaps between its marks, so its centre is a mean and needn't be a level. Weight in a distant band can pull a mark far out, and the centre too.", "The shares of the highest filled and the lowest empty state are means over any states that are degenerate with them. Those within 0.3 eV can differ, since a flatter band nearby can outweigh that state.", "The rest of the states lies in shells that aren't named, such as most elements' outer s, or in no orbital, as between the atoms. Most metals' empty p shells aren't projected on, so their neighbours' counts and shares take in part of that weight.", "These states are calculated without spin–orbit coupling, which would split I 5p and Rb 4p.", "The remaining notes are on the crystal's structure and ground state.", "The gap in r²SCAN+rVV10 is typically 20 to 30% too narrow, by our tests.", "With spin–orbit coupling a gap in r²SCAN+rVV10 is usually too narrow, so it needn't be nearer the real one than the gap without."], "caution": "The crystal's structure or ground state is in some doubt; see the notes after the results.", "values": {"filled_shells": {"Rb 4p": {"electrons_per_atom": 6.0, "centre_eV": -7.66, "lower_mark_eV": -7.8, "upper_mark_eV": -6.9}, "I 5p": {"electrons_per_atom": 2.2, "centre_eV": -4.82, "lower_mark_eV": -7.8, "upper_mark_eV": -2.0}, "O 2p": {"electrons_per_atom": 4.9, "centre_eV": -2.01, "lower_mark_eV": -5.5, "upper_mark_eV": -0.4}}, "shares_within_0.3_eV_of_the_valence_band_top_percent": {"O 2p": 88, "I 5p": 5, "the rest": 8}, "shares_within_0.3_eV_of_the_conduction_band_bottom_percent": {"I 5p": 55, "O 2p": 28, "the rest": 17}, "shares_of_the_highest_filled_state_percent": {"O 2p": 87, "I 5p": 5, "the rest": 8}, "shares_of_the_lowest_empty_state_percent": {"I 5p": 56, "O 2p": 26, "the rest": 18}}, "structure": {"cell": {"a": 8.157, "c": 6.101}, "sites": [["Rb", "1a", 0, 0, 0], ["Rb", "1c", 0.5, 0.5, 0], ["I", "2g", 0, 0.5, 0.0975], ["I", "4h", 0.2346, 0.26, 0.5932], ["O", "4h", 0.0231, 0.2267, 0.6569], ["O", "4h", 0.1585, 0.6936, 0.1304], ["O", "4h", 0.1469, 0.3859, 0.261], ["O", "4h", 0.2591, 0.4646, 0.6942]], "relaxed_in": "r²SCAN+rVV10", "starting_structure": "a guess, made by putting other elements into another crystal's structure, and relaxing or resizing it with learned potentials"}, "ground_state": {"method": "r²SCAN+rVV10", "program": "our DFT code", "energy_above_hull_meV_per_atom": 22, "magnetic_order": "none"}, "notes_on_the_results": {"notes": ["The highest energy at which Rb 4p holds most of the states is −7.52 eV, and the next band begins 0.30 eV above that.", "The remaining notes are on the crystal's structure and ground state.", "The crystal's relaxation moved far from the starting structure."]}, "run_times": {"this_property": ["Our DFT code, r²SCAN+rVV10 single point with density of states (24 atoms, 36 k-points, 441-point k-mesh for the density of states): 1.9 min on 16 vCPUs (Intel Xeon)."]}}